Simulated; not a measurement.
{"series": "The size of N on a site of Si in crystals with a gap, at the charge -1", "what_changes": "the host", "about": "These values are gathered from the members' own records, and the series may have further members that aren't given here. A pair of members is compared in the methods that have both. The methods disagree on it if two put it in opposite orders, each by more than any stated margin, and it's otherwise too close to tell if one is within that margin. Signs are counted likewise. A percentage is null where the mean size is within the margin. Agreement between methods doesn't show that they're right.", "quantities": [{"quantity": "the relaxation volume with the Fermi level tied to the valence band's edge, in Å³", "methods_and_checks": ["Plane-wave PAW DFT, from supercells' stresses, with each method on its own lattice. Against measurements, and as a share of their mean size, HSE06 missed the volumes of 12 dopants in Si, Ge, GaAs and diamond by 20% on average, the pressure shifts of 16 levels in Si, Ge, GaAs and InP by 19%, and the traceless dipoles of 6 defects in Si and diamond by 26%, with every clear sign right. Most of those levels' shifts are largely the band's own. No other host was checked, and so no oxide or nitride."], "members": [{"member": "SiGe ordered as zinc blende", "note": "The search met a lower arrangement of the same atoms, as another defect or with the host rebuilt, so this one is only metastable.", "HSE06": -17.9, "DD-r²SCAN": -17.1, "r²SCAN": -17.0}, {"member": "silicon", "HSE06": -21.9, "DD-r²SCAN": -21.3, "r²SCAN": -21.3}, {"member": "β-Si3N4", "HSE06": 1.9, "DD-r²SCAN": 1.8, "r²SCAN": 1.4}], "agreement": {"margin": 0.7, "all methods": {"on_each_member's_sign": {"agree": 3, "disagree": 0}, "on_each_pair's_order": {"agree": 3, "disagree": 0}}, "DD-r²SCAN against HSE06": {"on_each_member's_sign": {"agree": 3, "disagree": 0}, "on_each_pair's_order": {"agree": 3, "disagree": 0}, "mean_difference": 0.433, "mean_absolute_difference_as_percent_of_the_mean_size": 3.6, "mean_absolute_difference_in_changes_between_members_as_percent_of_their_mean_size": 3.8}, "r²SCAN against HSE06": {"on_each_member's_sign": {"agree": 3, "disagree": 0}, "on_each_pair's_order": {"agree": 3, "disagree": 0}, "mean_difference": 0.333, "mean_absolute_difference_as_percent_of_the_mean_size": 4.8, "mean_absolute_difference_in_changes_between_members_as_percent_of_their_mean_size": 5.9}}}]}